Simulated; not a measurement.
{"property": "cleavage", "host": "Al2O3", "host_structure": "corundum-type", "plane": "(1 1 -2 0)", "series": ["The cleavage of corundum-type Al2O3", "The cleavage of corundum-type crystals on (1 1 -2 0)"], "definition": "The work of separation is the energy to part the crystal at a cut, per unit area, and so is the sum of the two new faces' energies. The rigid one moves the two sides apart with no atom relaxed, and the traction is its slope with the opening. The cut is the one with the lowest relaxed work that was found in the plane's own cell, and the lowest work also counts any wider cell that was searched. Griffith's toughness is the stress intensity at which a sharp mode-I crack on this plane releases the lowest work, by anisotropic elasticity in plane strain. It is given as a range over the directions of the crack's front. It leaves out lattice trapping and plastic flow, so a ductile metal's real toughness is far higher. The z axis is the plane's normal, so a slab's upper face is (1 1 -2 0).", "method": "r²SCAN in VASP 6.6.1 (a patched build), on 70 atoms that are 16.6 Å thick, in a cell of 5.13 × 6.99 Å at 84°, with about 12.5 Å of vacuum once they're apart. The learned potential PET-MAD ranked 21 cuts of the plane's own cell, and searched the lowest for other forms, in 138 relaxations from shakes and bursts of heat. No wider cell was searched. r²SCAN then relaxed the starts that are listed, and every value and structure here is DFT's. No atom was added or removed, and a reconstruction of a longer period would be missed. Forms in which N or O pairs as in a molecule were left out, where there was any other. Proposed forms in which a layer peels off were left out, since in a metastable crystal they begin another phase. So were clean faces on which the search's heat or hard shakes had put an atom on another element's site, or sunk one metal below another, which takes diffusion. The slab's middle, with 16 of its atoms, was held as in the crystal. The rest was relaxed on 6 k-points, and the energy is on 14 k-points, with Gaussian smearing of 0.07 eV and, where its faces differ, a dipole correction. A relaxation had that only if the slab has a gap and its two vacuum levels differ by over 1 eV. The closed cell has the same points in the plane, and its cut was opened by lengthening its third vector. All values are from plane waves to 600 eV and the PAW datasets Al and O_GW_new. Stresses were corrected for the basis's Pulay stress. Moments, parallel on each face, were tried on the atoms that lose bonds, in the rigid cut and in any low slab with a gap under 0.6 eV. A magnetic state is given if it's over 4 meV lower, so where moments are just setting in, a traction can be too high by a few per cent of the peak. PBEsol and r²SCAN+rVV10 repeated the key energies, and the traction at r²SCAN's peak, as single points on its structures, strained to their own lattices, but for r²SCAN+rVV10, which is on r²SCAN's. HSE06 repeated the relaxed work on the unstrained structures and 6 k-points, with r²SCAN's change to the finer mesh added. The other functionals had the starting moments of r²SCAN's magnetic states, and tried no others. Bader's charges are from critic2. Neighbours are listed out to 2.26 Å, or to 1.22 times the nearest one's distance if that is more, and gaps are those on the k-mesh. There is no spin–orbit coupling, zero-point motion or temperature.", "known_errors": "On the cases calculated so far, the main method missed its check against published measurements, most of them taken from abstracts or at second hand: Griffith's toughness was off by 31% (0.18 MPa√m) at the median of 37 measured planes of brittle crystals, and too low in 25, and the order was right in 92% of the pairs whose measurements differ by over 30%. The plane of lowest toughness was one that is seen to cleave most readily in 36 of 47 crystals. In a sample of planes, a finer k-mesh or a thicker slab moved the work by under 1%, but by 3% where a face reconstructs deeply. Single points in a second code, our DFT code, on the same structures gave most works within 2%, and all within about 4%. With dispersion a slab still attracts its images: twice the vacuum raised such functionals' works by up to 0.013 J/m², which is 3% of a layered crystal's. A harder search of the wider cells was then added wherever a wider form competes, except in metallic elements, but such a plane may have a still lower one. The traction is that of the cut of the lowest rigid work, and on the learned potential another cut's peak is over 10% lower in 4% of planes.", "rigid_work_of_separation_J_per_m2": {"r2SCAN": 6.07, "PBEsol": 5.71, "r2SCAN+rVV10": 6.54}, "relaxed_work_of_separation_J_per_m2": {"r2SCAN": 4.58, "PBEsol": 4.31, "r2SCAN+rVV10": 5.06, "HSE06": 4.24}, "agreement_on_the_lowest_work": "The methods span 0.82 J/m², or 18% of their mean size.", "peak_traction_GPa": {"r2SCAN": 49.7, "PBEsol": 46.7, "r2SCAN+rVV10": 50.9}, "agreement_on_the_traction": "The methods span 4.2 GPa, or 9% of their mean size.", "opening_at_the_peak_r2SCAN_ang": 0.45, "Griffith_toughness_r2SCAN_MPa_sqrt_m": [1.4, 1.44], "stiffness_along_the_normal_r2SCAN_GPa": 505, "cut": {"bonds_broken_in_the_cell": "4 Al–O of 1.86 Å, 4 Al–O of 1.97 Å", "outermost_atoms": "1 O on both faces", "gap_between_its_atomic_planes_ang": 0.54, "bonds_broken_per_nm2": 22.4, "rigid_work_per_broken_bond_r2SCAN_eV": 1.69}, "perfect_crystal_r2SCAN": {"space_group": "R-3c (167)", "conventional_cell_to_which_the_indices_refer": {"a_ang": 4.755, "c_ang": 12.986, "gamma": 120.0}, "gap_eV": 7.19, "atoms": [{"element": "O", "neighbours_ang": "2 Al at 1.855, 2 Al at 1.967", "bader_charge_e": -1.68}, {"element": "Al", "neighbours_ang": "3 O at 1.855, 3 O at 1.967", "bader_charge_e": 2.52}]}, "rigid_opening_r2SCAN": {"columns": ["opening_ang", "energy_J_per_m2", "traction_GPa", "gap_eV"], "rows": ["0 | 0.0 | -0.04 | 7.19", "0.15 | 0.268 | 32.0 | 6.78", "0.3 | 0.87 | 46.1 | 6.21", "0.45 | 1.597 | 49.7 | 5.64", "0.6 | 2.33 | 47.5 | 5.08", "0.8 | 3.213 | 40.6 | 4.42", "1.05 | 4.095 | 30.2 | 3.76", "1.4 | 4.927 | 18.1 | 3.14", "1.9 | 5.557 | 8.31 | 2.66", "2.6 | 5.908 | 2.76 | 2.44", "3.6 | 6.046 | 0.58 | 2.42", "apart | 6.073 | – | 2.5"]}, "starts_on_the_coarser_mesh_r2SCAN": [{"start": "the rigid cut", "cut": {"bonds_broken_in_the_cell": "4 Al–O of 1.86 Å, 8 Al–O of 1.97 Å", "outermost_atoms": "1 O on both faces", "shape": "the sides interlock by 0.92 Å"}, "work_J_per_m2": 4.75, "ended": "with atoms on other sites"}, {"start": "the rigid cut", "work_J_per_m2": 4.58, "ended": "as the one given"}, {"start": "another start's end, with its atoms renumbered", "work_J_per_m2": 4.75}, {"start": "the potential's lowest", "work_J_per_m2": 4.63}, {"start": "a shake of the best", "work_J_per_m2": 4.58}], "relaxed_slab_r2SCAN": {"slab_gap_eV": 4.11, "ionisation_energy_of_the_highest_filled_level_which_may_be_a_surface_state_eV": 7.24, "outermost_atoms_of_either_face": [{"element": "O", "depth_ang": 0.0, "moved_outwards_ang": 0.0, "moved_sideways_ang": 0.0, "neighbours_ang": "2 Al at 1.725", "bader_charge_e": -1.62}, {"element": "O", "depth_ang": 0.25, "moved_outwards_ang": -0.06, "moved_sideways_ang": 0.05, "neighbours_ang": "1 Al at 1.797, 1 Al at 1.838, 1 Al at 1.895", "bader_charge_e": -1.64}, {"element": "Al", "depth_ang": 0.89, "moved_outwards_ang": 0.03, "moved_sideways_ang": 0.2, "neighbours_ang": "1 O at 1.725, 1 O at 1.797, 1 O at 1.838, 1 O at 2.038, 1 O at 2.096", "bader_charge_e": 2.49}, {"element": "Al", "depth_ang": 0.98, "moved_outwards_ang": -0.06, "moved_sideways_ang": 0.11, "neighbours_ang": "1 O at 1.838, 2 O at 1.861, 1 O at 1.895, 1 O at 1.922", "bader_charge_e": 2.5}, {"element": "O", "depth_ang": 1.54, "moved_outwards_ang": 0.11, "moved_sideways_ang": 0.02, "neighbours_ang": "1 Al at 1.862, 1 Al at 1.902, 1 Al at 2.038, 1 Al at 2.096", "bader_charge_e": -1.69}], "structure": {"cell_ang": [[5.126, 0.0, 0.0], [0.714, 6.955, 0.0], [0.0, 0.0, 28.6]], "atoms_ang": ["O -7.510 1.739 6.251", "O -5.934 -0.691 6.504", "O -4.675 -2.787 6.504", "Al -6.251 0.961 7.137", "Al -3.643 2.517 7.137", "Al -9.417 -1.079 7.230", "Al -11.444 -2.399 7.230", "O -9.405 0.695 7.794", "O -10.742 2.782 7.794", "O -7.867 -1.739 8.021", "O -9.716 5.217 8.724", "O -8.168 2.810 8.849", "O -6.853 0.668 8.849", "Al -8.260 4.493 9.582", "Al -6.047 5.940 9.582", "Al -11.503 2.440 9.503", "Al -13.769 1.038 9.503", "O -11.600 4.154 10.262", "O -12.958 6.279 10.262", "O -10.073 1.739 10.448", "O -11.922 8.694 11.007", "O -10.394 6.285 11.215", "O -9.038 4.149 11.215", "Al -10.484 7.996 11.923", "Al -8.234 9.393 11.923", "Al -13.729 5.930 11.932", "Al -15.955 4.504 11.932", "O -13.809 7.629 12.655", "O -15.161 9.759 12.655", "O -12.279 5.217 12.848", "O -14.128 12.172 13.383", "O -12.598 9.759 13.576", "O -11.246 7.629 13.576", "Al -12.681 11.464 14.304", "Al -10.448 12.880 14.304", "Al -15.931 9.402 14.304", "Al -18.164 7.986 14.304", "O -16.015 11.107 15.033", "O -17.366 13.237 15.033", "O -14.485 8.694 15.226", "O -16.334 15.650 15.761", "O -14.803 13.237 15.954", "O -13.452 11.107 15.954", "Al -14.884 14.937 16.677", "Al -12.658 16.363 16.677", "Al -18.128 12.871 16.685", "Al -20.379 11.474 16.685", "O -18.218 14.582 17.394", "O -19.575 16.718 17.394", "O -16.691 12.172 17.602", "O -18.540 19.128 18.161", "O -17.013 16.712 18.346", "O -15.654 14.587 18.346", "Al -17.109 18.426 19.106", "Al -14.844 19.829 19.106", "Al -20.353 16.373 19.026", "Al -22.566 14.927 19.026", "O -20.445 18.056 19.759", "O -21.760 20.199 19.759", "O -18.897 15.650 19.885", "O -20.745 22.605 20.588", "O -19.208 20.171 20.815", "O -17.871 18.084 20.815", "Al -19.196 21.945 21.379", "Al -17.169 23.265 21.379", "Al -22.361 19.906 21.471", "Al -24.970 18.349 21.471", "O -22.679 21.557 22.105", "O -23.938 23.653 22.105", "O -21.102 19.128 22.358"]}}, "run_times": ["r²SCAN relaxation of the crystal, in VASP (10 atoms): 215 s on 32 vCPUs (Intel Xeon).", "a search of cuts and their faces on the learned potential PET-MAD (70 atoms): 1,064 s on 16 vCPUs (AMD EPYC).", "r²SCAN relaxation of a slab, in VASP, 4 runs (70 atoms): 408 to 8,270 s each on 32 vCPUs (AMD EPYC, Intel Xeon).", "r²SCAN relaxation of a slab, from a shake, in VASP (70 atoms): 1,829 s on 32 vCPUs (AMD EPYC).", "r²SCAN single point of a slab, in VASP, 5 runs (70 atoms): 425 to 1,172 s each on 32 vCPUs (AMD EPYC, Intel Xeon).", "r²SCAN single point of the closed cell, in VASP, 2 runs (70 atoms): 155 to 399 s each on 32 vCPUs (AMD EPYC, Intel Xeon).", "r²SCAN single point of a partly opened cut, in VASP, 10 runs (70 atoms): 278 to 762 s each on 32 vCPUs (AMD EPYC, Intel Xeon).", "PBEsol relaxation of the crystal, in VASP (10 atoms): 32 s on 32 vCPUs (AMD EPYC).", "PBEsol single point of the closed cell, in VASP (70 atoms): 150 s on 32 vCPUs (AMD EPYC).", "PBEsol single point of a slab, in VASP, 2 runs (70 atoms): 354 to 526 s each on 32 vCPUs (AMD EPYC).", "PBEsol single point of a partly opened cut, in VASP (70 atoms): 196 s on 32 vCPUs (AMD EPYC).", "r²SCAN+rVV10 single point of the closed cell, in VASP (70 atoms): 287 s on 32 vCPUs (AMD EPYC).", "r²SCAN+rVV10 single point of a slab, in VASP, 2 runs (70 atoms): 523 to 706 s each on 32 vCPUs (AMD EPYC).", "r²SCAN+rVV10 single point of a partly opened cut, in VASP (70 atoms): 405 s on 32 vCPUs (AMD EPYC).", "HSE06 single point of the closed cell, in VASP (70 atoms): 2,996 s on 32 vCPUs (AMD EPYC).", "HSE06 single point of a slab, in VASP (70 atoms): 3,932 s on 32 vCPUs (Intel Xeon).", "r²SCAN phonons and stiffness of the unstrained crystal, in VASP (20 atoms): 1,022 s on 32 vCPUs (AMD EPYC)."]}